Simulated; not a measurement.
{"material": "amorphous Ge₂₅Sb₉Te₆₆", "family": "chalcogenide glasses", "design": {"Ge": 25, "As": 0, "Sb": 9, "Si": 0, "Ga": 0, "chalcogens": {"Te": 100}}, "nominal_atomic_percent": {"Ge": 25, "Sb": 9, "Te": 66.0}, "method": "One small cell of this glass, which a learned potential quenched from the melt. r²SCAN-D3 in the DFT code relaxed the atoms without spin, in a cell whose volume the potential had set, and HSE06 was run on the result. A gap lies between a cell's highest filled and lowest empty levels at Γ. The gap without tail states leaves about four orbitals per hundred atoms out of each band. The formation energy is from the elements' crystals, with no correction. The quench is many orders of magnitude faster than any real melt's, and the glass has no hydrogen or pores, so a deposited film may be denser or lighter. This composition may crystallise or unmix when it is really melted. In tests r²SCAN-D3 lowered the potential's resting cells by 20 to 75 meV/atom, so the potential's structures are approximate.", "check_against_measurements": "None of these values has been checked against measurements.", "atoms_in_the_cell": {"Ge": 20, "Sb": 6, "Te": 52}, "shows_crystalline_order": false, "formation_energy_ev_per_atom": 0.037, "r2scan_gap_ev": 0.488, "r2scan_gap_without_tail_states_ev": 0.93, "hse06_gap_ev": 0.765, "hse06_gap_without_tail_states_ev": 1.26, "relaxation": {"converged": true, "steps": 15, "energy_change_ev": -1.995, "largest_force_left_ev_per_angstrom": 0.048}, "structure_from_the_learned_potential": {"cubic_cell_side_angstrom": 13.852, "positions_angstrom": {"Ge": [[1.319, 6.61, 10.126], [0.577, 2.223, 10.889], [6.559, 7.133, 8.73], [7.767, 0.368, 11.909], [13.638, 6.835, 4.319], [9.324, 6.577, 11.157], [7.174, 2.574, 2.894], [9.731, 3.349, 13.17], [11.515, 3.591, 3.455], [12.427, 9.267, 11.244], [3.946, 1.248, 11.825], [9.797, 12.1, 0.26], [0.919, 1.356, 3.318], [2.149, 8.378, 11.728], [10.83, 1.104, 10.291], [4.851, 0.081, 6.466], [8.034, 8.044, 0.693], [12.809, 1.195, 6.809], [11.288, 9.519, 2.668], [4.318, 1.925, 4.885]], "Sb": [[8.067, 8.187, 5.215], [3.839, 3.652, 1.533], [8.216, 2.535, 6.503], [1.241, 2.518, 0.865], [12.514, 12.891, 0.234], [13.757, 11.536, 4.712]], "Te": [[3.056, 2.154, 9.432], [5.579, 7.5, 6.341], [6.638, 0.832, 8.149], [4.21, 8.15, 13.55], [8.531, 2.587, 10.654], [2.164, 7.914, 4.093], [11.044, 4.431, 5.885], [5.482, 13.045, 11.452], [6.495, 9.438, 9.969], [11.979, 1.721, 12.925], [9.661, 11.49, 2.92], [8.904, 6.006, 8.635], [13.036, 11.853, 11.478], [3.447, 10.525, 1.13], [5.962, 11.455, 1.72], [13.61, 12.553, 7.817], [6.002, 3.966, 5.051], [7.812, 10.946, 6.075], [4.027, 9.819, 8.748], [1.912, 2.917, 5.178], [8.438, 0.768, 4.354], [2.156, 12.944, 3.746], [13.64, 5.424, 6.534], [9.551, 12.556, 10.988], [7.442, 10.404, 13.417], [13.328, 5.12, 2.305], [9.789, 9.148, 11.178], [8.383, 0.524, 0.579], [10.598, 7.683, 0.99], [2.788, 13.593, 8.083], [1.587, 9.714, 6.13], [4.909, 5.476, 9.895], [2.332, 10.774, 10.735], [11.677, 8.494, 5.034], [12.163, 0.984, 3.488], [13.798, 8.2, 13.2], [2.039, 0.207, 13.303], [7.315, 6.192, 12.788], [11.33, 5.243, 12.043], [13.683, 10.372, 1.968], [2.507, 6.471, 1.24], [6.568, 7.792, 2.835], [5.147, 3.271, 12.934], [5.275, 11.636, 5.221], [10.315, 0.265, 7.473], [2.779, 5.814, 8.121], [9.312, 4.264, 2.147], [4.764, 0.961, 2.464], [13.104, 7.901, 9.11], [12.666, 2.976, 8.985], [11.026, 11.363, 7.429], [1.064, 4.681, 11.929]]}}, "structure_relaxed_by_dft": {"cubic_cell_side_angstrom": 13.852, "positions_angstrom": {"Ge": [[1.283, 6.772, 10.121], [0.703, 2.272, 11.045], [6.41, 7.444, 8.532], [7.811, 0.48, 11.971], [13.471, 6.717, 4.364], [9.43, 6.717, 10.785], [7.247, 2.81, 2.976], [9.705, 3.542, 13.077], [11.504, 3.533, 3.502], [12.431, 9.437, 11.287], [4.096, 1.355, 11.9], [10.061, 12.704, 0.324], [1.02, 1.369, 3.205], [2.033, 8.431, 11.848], [11.178, 1.108, 10.507], [4.871, 13.591, 6.609], [7.91, 8.018, 0.362], [13.048, 1.292, 6.922], [11.094, 9.406, 2.426], [4.413, 1.604, 4.996]], "Sb": [[7.791, 7.893, 4.931], [4.116, 3.376, 1.812], [8.258, 2.155, 6.538], [1.5, 2.578, 0.838], [12.712, 13.219, 0.397], [13.457, 11.682, 4.763]], "Te": [[3.173, 2.275, 9.492], [5.277, 7.41, 6.146], [6.904, 0.248, 8.106], [3.846, 8.066, 13.847], [8.696, 2.499, 10.561], [1.895, 7.926, 4.01], [11.195, 4.029, 6.073], [5.592, 13.127, 11.408], [6.647, 9.943, 9.304], [12.098, 2.094, 13.134], [9.285, 11.287, 2.485], [8.696, 6.231, 8.288], [13.109, 12.057, 11.565], [3.151, 10.487, 1.497], [5.956, 11.025, 1.872], [13.795, 12.529, 7.831], [5.983, 3.666, 5.482], [7.745, 10.706, 5.481], [3.933, 10.123, 8.755], [2.103, 2.851, 5.105], [8.537, 0.738, 4.156], [2.027, 12.842, 3.726], [13.603, 5.34, 6.596], [9.671, 12.576, 11.505], [6.839, 10.241, 13.261], [13.306, 5.043, 2.342], [9.809, 9.295, 10.974], [8.301, 0.806, 0.663], [10.524, 7.648, 0.598], [2.963, 13.505, 8.491], [1.323, 9.795, 5.998], [4.827, 6.082, 10.129], [2.381, 10.831, 10.948], [11.386, 8.302, 4.791], [12.243, 0.968, 3.412], [13.659, 8.172, 13.219], [2.435, 0.205, 13.5], [7.347, 6.208, 12.34], [11.334, 5.297, 11.711], [13.368, 10.619, 1.966], [2.411, 6.159, 1.317], [6.511, 7.153, 2.439], [5.397, 3.226, 13.171], [4.981, 11.167, 5.473], [10.566, 0.374, 7.642], [2.813, 6.013, 8.155], [9.366, 4.458, 2.463], [4.779, 0.66, 2.627], [13.033, 8.075, 9.14], [12.892, 3.001, 9.106], [11.133, 11.502, 7.544], [1.24, 4.784, 11.865]]}}, "run_times": ["a learned potential's quench at 0.5 K/ps in LAMMPS, 4 melts to a run, 4 runs (400 atoms): 4,371 to 4,519 s each on 4 vCPUs (Intel Xeon).", "a learned potential's quench of 6 small cells in LAMMPS (81 atoms): 335 s on 4 vCPUs (AMD EPYC).", "r²SCAN-D3 relaxation, 6 runs (78 to 82 atoms): 149 to 378 s each on 16 vCPUs (AMD EPYC, Intel Xeon).", "r²SCAN-D3 single point, 6 runs (78 to 82 atoms): 12 to 18 s each on 16 vCPUs (AMD EPYC).", "HSE06 single point, 6 runs (78 to 82 atoms): 33 to 63 s each on 16 vCPUs (AMD EPYC, Intel Xeon)."]}